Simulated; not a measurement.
{"material": "P6₄22 TaSi₂(10-10) on Pbam PbZrO₃(100)", "family": "metals on semiconductors and insulators", "design": {"substrate": "PbZrO3", "film": "TaSi2", "fit": 1}, "method": "One abrupt interface between two stoichiometric slabs in vacuum, at 0 K, with the film strained to the substrate. Indices are on the axes of each space group's standard setting. Each crystal was relaxed beforehand in r²SCAN+rVV10 in VASP. The learned potential PET-MAD ranked its faces and endings, and with D3 chose the arrangement, and but for magnetic metals and some other magnets set the film's thinning and inner displacements and each slab's far face, which DFT holds as they are. r²SCAN+rVV10 in our DFT code (PAW, 480 eV, dipole correction) relaxed up to 6 Å on each side of the interface, and the same atoms of each slab alone, for up to three pairs of endings. The values are those of the pair with the highest work of separation less the cost of its two cuts, which is the potential's less what the bare slabs gain in DFT. Band edges are those of the unstrained bulk crystals in HSE06, plus any spin–orbit shift from r²SCAN in VASP, lined up by the atoms' potentials in each slab's middle, and followed to the interface along any field there.", "check_against_measurements": {"summary": "The barriers were compared with published measurements on 249 pairs, whatever face was measured and with a pair's two barriers related by its measured gap, and were 0.45 eV off for electrons and 0.53 for holes (root mean square), with the largest misses on wide gaps. Their differences between two substrates under one metal beat predicting none, though for electrons only narrowly without the gaps of over 5 eV, but those between two metals on one substrate didn't: they were 0.44 eV off against 0.38, though 70% of those measured at 0.2 eV or more had the right sign. The works were compared with those of 62 pairs, mostly from liquid drops on ceramics or glass and then raised by 28% (the median by which the solid metals' calculated surface energies exceed their liquids' measured surface tensions), and were 0.76 J/m² too high on average, most of all on nitrides, SiC and diamond, and their differences were worse than predicting none (1.04 against 0.54 J/m²). The dipole is unchecked. Where two metals' barriers were calculated to differ by 0.65 eV or more, the measured difference was typically a third of that, so a ranking of metals is the calculation's, and may not hold in real contacts. The 25 electron barriers that were calculated at 0.6 eV or less, with 1.5 eV or more for holes, were 0.5 eV too low on average. About a fifth of the library was added after this comparison: most of its magnets, ordered alloys and semimetals, every crystal of over 24 atoms, and those with Pr, Nd or a noble gas. Eleven electron barriers with those metals, seven of them Cr's, were then 0.77 eV off, or 0.43 without Cr on BN, which was 2.2 eV too low. Three more were stopped unfinished.", "properties": {"electron barrier": {"bar": "missed, with an error in a change of substrate of 0.63 eV, against a bar of 0.40 and 1.31 for predicting no change", "least_change_taken_as_resolved": "0.65 eV"}, "hole barrier": {"bar": "missed, with an error in a change of substrate of 0.80 eV, against a bar of 0.40 and 1.71 for predicting no change", "least_change_taken_as_resolved": "0.8 eV"}}, "failed": {"a barrier's change between two metals on one substrate": "an error of 0.44 eV, against a bar of 0.40 and 0.38 for predicting no change", "work of separation": "an error in a change of 1.04 J/m², against a bar of 0.45 and 0.54 for predicting no change"}}, "known_limit": "Against measurements of liquid metals on crystals with a gap, this method's works of separation did worse than predicting no change. They are those of ideal, clean faces, and can be many times the measured ones, above all on diamond, SiC and nitrides.", "warnings": ["Only those faces of PbZrO₃ that have small cells were tried, so it may have one of lower energy.", "Nothing tests how far the two crystals would react in time, or whether this interface could be grown. Other faces, endings or oxygen contents can give very different values."], "caution": "Some of these results are doubtful; see the notes after them.", "substrate": {"formula": "PbZrO3", "space_group": "Pbam", "lattice_lengths_A": [5.88, 11.804, 8.193], "face": "(100)", "cells_in_the_ending": 1, "outer_planes_before_relaxing": "PbO₂, PbZr₂ at 0.4 Å, O₆ at 1.7 Å, O₂ at 1.9 Å (the cut goes through a plane of Pb₂Zr₄O₂, and leaves it partly filled, with PbZr₂O₂)", "on_the_relaxed_bare_face": "each element's outermost atom lies at a depth of 0.0 Å for O, 0.6 Å for Zr and 0.7 Å for Pb", "hse06_gap_eV": 3.53, "r2scan_rvv10_gap_without_spin_orbit_coupling_eV": 3.12, "spin_orbit_coupling_included": true, "bare_ionisation_energy_eV": 5.54, "bare_electron_affinity_eV": 2.01}, "film": {"formula": "TaSi2", "space_group": "P6_422", "lattice_lengths_A": [4.767, 4.767, 6.553], "face": "(10-10)", "cells_in_the_ending": 1, "outer_planes_before_relaxing": "Ta, Si₂ at 0.7 Å, Si at 1.3 Å, Ta₂ at 2.1 Å", "on_the_relaxed_bare_face": "each element's outermost atom lies at a depth of 0.0 Å for Ta and 0.4 Å for Si", "note": "The lattice lengths are the unstrained crystal's, and the bare levels the strained film's.", "bare_work_function_eV": 3.86}, "fit": "3 cells of TaSi₂(10-10) on 1 of PbZrO₃(100), with [1-21-3] along [001], in 96.7 Å² and 221 atoms; the film is strained by +3.0% and +0.2% in the plane and −0.5% along its normal", "values": {"electron_barrier_eV": 1.24, "hole_barrier_eV": 2.3, "work_of_separation_J_per_m2": 1.73, "shortest_distance_across_A": 1.75, "interface_dipole_eV": 0.61}, "standard_errors": {}, "definitions": {"electron_barrier_eV": "The substrate's conduction edge less the Fermi level.", "hole_barrier_eV": "The Fermi level less the substrate's valence edge.", "work_of_separation_J_per_m2": "The energy to part the interface into two relaxed slabs, with the film still strained.", "shortest_distance_across_A": "The shortest distance between an atom of the substrate and one of the film.", "interface_dipole_eV": "How far joining raises the film's levels against the substrate's, from where a common vacuum level puts them."}, "search": ["the learned potential PET-MAD, with D3's dispersion, relaxed 32 placings of 4 pairs of endings, and has a work of separation of 1.89 J/m² for this one", "PbZrO₃ ends, before relaxing and in one cell of its face, in PbO₂, PbZr₂ at 0.4 Å, O₆ at 1.7 Å, O₂ at 1.9 Å (the cut goes through a plane of Pb₂Zr₄O₂, and leaves it partly filled, with PbZr₂O₂)", "TaSi₂ ends, before relaxing and in one cell of its face, in Ta, Si₂ at 0.7 Å, Si at 1.3 Å, Ta₂ at 2.1 Å", "TaSi₂ is chiral, and the search may have laid it in either hand"], "other_endings": ["in the same DFT with PbZrO₃ ending in O₂, Pb₂Zr₂ at 0.4 Å, O₆ at 1.7 Å, O₂ at 1.9 Å (the cut goes through a plane of Pb₃Zr₄O₃, and leaves it partly filled, with Pb₂Zr₂O), which ranks 0.14 J/m² behind: electron barrier 1.29 eV, hole barrier 2.25 eV, dipole +0.84 eV and work of separation 1.60 J/m², with a bare ionisation energy of 5.26 eV for PbZrO₃ and Si–O nearest across (its joined cell's furthest atom, of Pb, moved 2.17 Å; less sure, for a rearranged joined cell, a rearranged bare slab and the start of a reaction or of mixing)", "in the same DFT with TaSi₂ ending in Si₂, Si at 0.7 Å, Ta₂ at 1.4 Å, Si at 2.2 Å, which ranks 0.81 J/m² behind: electron barrier 1.40 eV, hole barrier 2.13 eV, dipole +1.04 eV and work of separation 0.94 J/m², with a bare work function of 4.45 eV for TaSi₂ and Si–O nearest across (its joined cell's furthest atom, of O, moved 0.63 Å)"], "bonding": "shortest distance across 1.75 Å (Si–O, the film's atom first); contacts within 1.17 times their covalent radii and 0.7 Å of both atoms' shortest: Si–O 1.0 per nm² at 1.75 Å, Ta–O 3.1 per nm² at 1.87–1.91 Å, Si–Pb 4.1 per nm² at 2.68–2.89 Å, Si–Zr 1.0 per nm² at 3.17 Å, Ta–Pb 1.0 per nm² at 3.27 Å, Ta–Zr 1.0 per nm² at 3.65 Å", "structure": {"cell_A": [[8.193, 0.0, 0.0], [0.0, 11.804, 0.0], [0.0, 0.0, 48.0]], "symbols": "O Pb O Zr Zr Pb O O O O O O O O O Pb Pb O Zr Zr Zr Zr O Pb Pb O O O O O O O O O O Pb Pb O Zr Zr Zr Zr O Pb Pb O O O O O O O O O O Pb Pb O Zr Zr Zr Zr O Pb Pb O O O O O O O O O O Pb Pb O Zr Zr Zr Zr O Pb Pb O O O O O O O O O O Pb Pb O Zr Zr Zr Zr O Pb Pb O O O O O O O O O O Pb Pb O Zr Zr Zr Zr O Pb Pb O O O O O O O O O Pb Zr Zr O Pb O Si Si Si Ta Ta Si Si Si Ta Si Si Si Ta Ta Si Si Si Ta Si Si Si Ta Ta Si Si Si Ta Si Si Si Ta Ta Si Si Si Ta Si Si Si Ta Ta Si Si Si Ta Si Si Si Ta Ta Si Si Si Ta Si Si Si Ta Ta Si Si Si Ta Si Si Si Ta Ta Si Si Si Ta Si Si Si Ta Ta Si Si Si Ta", "substrate_atoms": 140, "positions_from_the_learned_potential_A": [[0.01, 1.38, 7.28], [8.18, 10.06, 7.96], [4.1, 1.5, 7.33], [2.04, 1.48, 7.87], [6.16, 1.47, 7.87], [4.09, 4.59, 8.15], [2.06, 3.02, 8.98], [6.14, 3.01, 8.99], [5.6, 5.87, 9.27], [2.59, 5.87, 9.27], [6.25, 11.74, 9.07], [1.96, 11.76, 9.08], [6.77, 8.96, 9.26], [1.41, 8.96, 9.26], [8.19, 4.58, 10.62], [4.1, 7.16, 10.42], [8.19, 7.52, 10.36], [4.1, 3.99, 10.62], [6.12, 10.35, 10.63], [2.07, 10.35, 10.63], [6.19, 4.46, 10.66], [2.0, 4.46, 10.66], [4.1, 9.98, 10.75], [8.19, 1.55, 10.9], [4.09, 1.71, 10.97], [0.0, 10.82, 11.04], [6.3, 2.72, 11.89], [1.9, 2.72, 11.89], [2.41, 11.7, 12.2], [5.79, 11.7, 12.2], [2.29, 5.88, 12.14], [5.9, 5.88, 12.14], [1.7, 8.87, 12.16], [6.49, 8.87, 12.16], [0.0, 1.11, 13.28], [4.1, 10.35, 13.29], [0.0, 10.28, 13.34], [4.1, 1.86, 13.42], [2.05, 7.37, 13.52], [6.14, 7.37, 13.52], [2.05, 1.47, 13.62], [6.14, 1.47, 13.62], [4.1, 7.76, 13.73], [0.0, 4.38, 13.81], [4.1, 4.45, 13.86], [0.0, 7.01, 13.87], [1.79, 3.09, 14.86], [6.41, 3.09, 14.86], [5.75, 5.9, 15.04], [2.44, 5.9, 15.04], [5.96, 0.0, 15.04], [2.23, 0.0, 15.04], [6.41, 8.72, 15.23], [1.79, 8.72, 15.23], [0.0, 4.79, 16.22], [4.1, 7.35, 16.23], [0.0, 7.42, 16.28], [4.1, 4.04, 16.36], [6.14, 10.34, 16.46], [2.05, 10.34, 16.46], [6.14, 4.43, 16.56], [2.05, 4.43, 16.56], [4.1, 9.95, 16.67], [0.0, 1.52, 16.75], [4.1, 1.45, 16.8], [0.0, 10.69, 16.81], [6.41, 2.82, 17.8], [1.79, 2.82, 17.8], [2.44, 0.0, 17.98], [5.75, 0.0, 17.98], [2.23, 5.9, 17.98], [5.96, 5.9, 17.98], [1.79, 8.99, 18.17], [6.41, 8.99, 18.17], [0.0, 1.11, 19.16], [4.1, 10.35, 19.17], [0.0, 10.28, 19.22], [4.1, 1.86, 19.3], [2.05, 7.37, 19.4], [6.14, 7.37, 19.4], [2.05, 1.47, 19.5], [6.14, 1.47, 19.5], [4.1, 7.76, 19.61], [0.0, 4.38, 19.69], [4.1, 4.45, 19.74], [0.0, 7.01, 19.75], [1.79, 3.09, 20.74], [6.41, 3.09, 20.74], [5.75, 5.9, 20.92], [2.44, 5.9, 20.92], [5.96, 0.0, 20.92], [2.23, 0.0, 20.92], [6.41, 8.72, 21.11], [1.79, 8.72, 21.11], [0.0, 4.79, 22.1], [4.1, 7.35, 22.11], [0.0, 7.42, 22.16], [4.1, 4.04, 22.24], [6.14, 10.34, 22.34], [2.05, 10.34, 22.34], [6.14, 4.43, 22.44], [2.05, 4.43, 22.44], [4.1, 9.95, 22.55], [8.08, 1.58, 22.66], [4.11, 1.41, 22.62], [0.0, 10.62, 22.68], [6.43, 2.93, 23.85], [1.83, 2.7, 23.5], [2.48, 11.76, 23.86], [5.84, 0.07, 23.83], [2.29, 5.63, 24.14], [5.85, 5.96, 23.75], [1.86, 8.85, 23.99], [6.28, 9.04, 24.09], [8.19, 1.18, 25.07], [4.17, 10.23, 25.02], [8.1, 10.25, 25.01], [4.18, 1.88, 25.07], [1.98, 7.45, 25.37], [6.11, 7.27, 25.32], [2.06, 1.5, 25.23], [6.15, 1.42, 25.45], [4.04, 7.48, 25.58], [8.14, 4.78, 26.04], [3.92, 4.34, 25.37], [0.0, 6.92, 25.14], [2.14, 3.24, 26.28], [6.32, 2.22, 27.5], [6.2, 5.77, 26.71], [1.35, 6.09, 27.56], [5.97, 11.47, 26.5], [2.15, 0.16, 26.78], [6.56, 8.65, 26.89], [1.62, 8.92, 26.79], [4.52, 6.08, 28.17], [6.25, 10.17, 27.94], [1.79, 10.44, 27.93], [4.02, 10.04, 27.95], [1.41, 2.33, 28.34], [8.07, 11.15, 28.48], [2.18, 3.78, 40.72], [3.13, 0.52, 40.72], [6.75, 2.15, 40.36], [1.02, 1.79, 39.65], [4.29, 2.51, 39.64], [5.38, 0.18, 39.0], [2.88, 0.59, 38.21], [2.42, 3.72, 38.21], [4.01, 10.02, 37.62], [1.07, 1.88, 36.95], [4.23, 2.42, 36.95], [5.38, 0.19, 36.36], [2.42, 3.8, 35.59], [2.88, 0.51, 35.59], [4.01, 10.03, 34.91], [4.27, 2.53, 34.2], [1.02, 1.78, 34.2], [5.38, 0.2, 33.55], [2.43, 3.84, 32.91], [2.83, 0.49, 32.92], [6.74, 2.18, 32.27], [1.03, 1.84, 31.55], [4.24, 2.48, 31.54], [5.38, 0.26, 30.65], [2.86, 0.49, 30.26], [2.43, 3.94, 30.29], [3.98, 10.04, 29.85], [4.91, 7.71, 40.72], [5.86, 4.45, 40.72], [1.29, 6.09, 40.36], [3.75, 5.73, 39.65], [7.02, 6.45, 39.64], [8.11, 4.12, 39.0], [5.61, 4.52, 38.21], [5.15, 7.65, 38.21], [6.74, 2.15, 37.62], [3.8, 5.82, 36.95], [6.96, 6.36, 36.95], [8.11, 4.12, 36.36], [5.15, 7.73, 35.59], [5.61, 4.44, 35.59], [6.74, 2.15, 34.85], [7.0, 6.47, 34.19], [3.75, 5.71, 34.21], [8.09, 4.13, 33.57], [5.18, 7.75, 32.92], [5.57, 4.4, 32.9], [1.27, 6.08, 32.31], [3.78, 5.76, 31.57], [6.98, 6.4, 31.51], [8.08, 4.13, 30.58], [5.59, 4.37, 30.23], [5.14, 7.79, 30.26], [6.62, 2.23, 29.35], [7.64, 11.65, 40.72], [0.4, 8.39, 40.72], [4.02, 10.02, 40.36], [6.48, 9.66, 39.65], [1.56, 10.38, 39.64], [2.65, 8.05, 39.0], [0.15, 8.46, 38.21], [7.88, 11.59, 38.21], [1.28, 6.09, 37.62], [6.53, 9.75, 36.95], [1.5, 10.29, 36.95], [2.65, 8.06, 36.36], [7.88, 11.67, 35.59], [0.15, 8.38, 35.59], [1.27, 6.09, 34.87], [1.54, 10.4, 34.2], [6.49, 9.65, 34.19], [2.63, 8.05, 33.58], [7.92, 11.71, 32.89], [0.11, 8.34, 32.86], [4.01, 10.02, 32.46], [6.48, 9.72, 31.48], [1.54, 10.32, 31.52], [2.62, 7.99, 30.71], [0.11, 8.32, 30.18], [7.88, 11.69, 30.14], [1.25, 6.11, 29.43]], "relaxed_positions_A": [[0.01, 1.38, 7.28], [8.18, 10.06, 7.96], [4.1, 1.5, 7.33], [2.04, 1.48, 7.87], [6.16, 1.47, 7.87], [4.09, 4.59, 8.15], [2.06, 3.02, 8.98], [6.14, 3.01, 8.99], [5.6, 5.87, 9.27], [2.59, 5.87, 9.27], [6.25, 11.74, 9.07], [1.96, 11.76, 9.08], [6.77, 8.96, 9.26], [1.41, 8.96, 9.26], [8.19, 4.58, 10.62], [4.1, 7.16, 10.42], [8.19, 7.52, 10.36], [4.1, 3.99, 10.62], [6.12, 10.35, 10.63], [2.07, 10.35, 10.63], [6.19, 4.46, 10.66], [2.0, 4.46, 10.66], [4.1, 9.98, 10.75], [8.19, 1.55, 10.9], [4.09, 1.71, 10.97], [0.0, 10.82, 11.04], [6.3, 2.72, 11.89], [1.9, 2.72, 11.89], [2.41, 11.7, 12.2], [5.79, 11.7, 12.2], [2.29, 5.88, 12.14], [5.9, 5.88, 12.14], [1.7, 8.87, 12.16], [6.49, 8.87, 12.16], [0.0, 1.11, 13.28], [4.1, 10.35, 13.29], [0.0, 10.28, 13.34], [4.1, 1.86, 13.42], [2.05, 7.37, 13.52], [6.14, 7.37, 13.52], [2.05, 1.47, 13.62], [6.14, 1.47, 13.62], [4.1, 7.76, 13.73], [0.0, 4.38, 13.81], [4.1, 4.45, 13.86], [0.0, 7.01, 13.87], [1.79, 3.09, 14.86], [6.41, 3.09, 14.86], [5.75, 5.9, 15.04], [2.44, 5.9, 15.04], [5.96, 0.0, 15.04], [2.23, 0.0, 15.04], [6.41, 8.72, 15.23], [1.79, 8.72, 15.23], [0.0, 4.79, 16.22], [4.1, 7.35, 16.23], [0.0, 7.42, 16.28], [4.1, 4.04, 16.36], [6.14, 10.34, 16.46], [2.05, 10.34, 16.46], [6.14, 4.43, 16.56], [2.05, 4.43, 16.56], [4.1, 9.95, 16.67], [0.0, 1.52, 16.75], [4.1, 1.45, 16.8], [0.0, 10.69, 16.81], [6.41, 2.82, 17.8], [1.79, 2.82, 17.8], [2.44, 0.0, 17.98], [5.75, 0.0, 17.98], [2.23, 5.9, 17.98], [5.96, 5.9, 17.98], [1.79, 8.99, 18.17], [6.41, 8.99, 18.17], [0.0, 1.11, 19.16], [4.1, 10.35, 19.17], [0.0, 10.28, 19.22], [4.1, 1.86, 19.3], [2.05, 7.37, 19.4], [6.14, 7.37, 19.4], [2.05, 1.47, 19.5], [6.14, 1.47, 19.5], [4.1, 7.76, 19.61], [0.0, 4.38, 19.69], [4.1, 4.45, 19.74], [0.0, 7.01, 19.75], [1.79, 3.09, 20.74], [6.41, 3.09, 20.74], [5.75, 5.9, 20.92], [2.44, 5.9, 20.92], [5.96, 0.0, 20.92], [2.23, 0.0, 20.92], [6.41, 8.72, 21.11], [1.79, 8.72, 21.11], [0.0, 4.79, 22.1], [4.1, 7.35, 22.11], [0.0, 7.42, 22.16], [4.1, 4.04, 22.24], [6.14, 10.34, 22.34], [2.05, 10.34, 22.34], [6.14, 4.43, 22.44], [2.05, 4.43, 22.44], [4.1, 9.95, 22.55], [8.09, 1.56, 22.62], [4.11, 1.42, 22.6], [0.01, 10.65, 22.68], [6.44, 2.92, 23.83], [1.83, 2.69, 23.48], [2.52, 11.78, 23.81], [5.82, 0.07, 23.83], [2.29, 5.6, 24.16], [5.85, 5.96, 23.75], [1.85, 8.86, 24.0], [6.31, 9.04, 24.08], [8.19, 1.16, 25.02], [4.14, 10.27, 24.99], [8.1, 10.26, 25.01], [4.18, 1.92, 25.06], [1.98, 7.44, 25.38], [6.1, 7.29, 25.3], [2.05, 1.52, 25.2], [6.16, 1.45, 25.42], [4.03, 7.45, 25.58], [8.13, 4.78, 26.09], [3.91, 4.37, 25.43], [0.0, 6.91, 25.14], [2.11, 3.21, 26.3], [6.41, 2.24, 27.46], [6.19, 5.8, 26.71], [1.38, 6.09, 27.55], [5.98, 11.48, 26.47], [2.2, 0.04, 26.61], [6.57, 8.69, 26.88], [1.62, 8.9, 26.81], [4.61, 6.09, 28.27], [6.23, 10.21, 27.91], [1.85, 10.46, 27.88], [4.03, 10.07, 28.01], [1.53, 2.3, 28.43], [8.11, 11.11, 28.55], [2.16, 3.77, 40.83], [3.12, 0.51, 40.83], [6.73, 2.14, 40.47], [1.0, 1.78, 39.75], [4.27, 2.5, 39.75], [5.36, 0.17, 39.11], [2.86, 0.58, 38.31], [2.41, 3.71, 38.31], [4.0, 10.01, 37.72], [1.05, 1.88, 37.06], [4.21, 2.42, 37.06], [5.36, 0.18, 36.46], [2.4, 3.79, 35.7], [2.86, 0.5, 35.7], [4.0, 10.02, 35.0], [4.24, 2.52, 34.27], [1.02, 1.78, 34.27], [5.38, 0.18, 33.63], [2.41, 3.85, 32.98], [2.84, 0.47, 32.97], [6.73, 2.16, 32.33], [1.03, 1.85, 31.63], [4.22, 2.48, 31.6], [5.41, 0.29, 30.61], [2.82, 0.49, 30.27], [2.4, 3.98, 30.33], [3.97, 10.03, 29.92], [4.9, 7.71, 40.83], [5.85, 4.44, 40.83], [1.27, 6.08, 40.47], [3.73, 5.72, 39.75], [7.01, 6.44, 39.75], [8.09, 4.11, 39.11], [5.6, 4.52, 38.31], [5.14, 7.65, 38.31], [6.73, 2.14, 37.72], [3.78, 5.81, 37.06], [6.95, 6.35, 37.06], [8.09, 4.11, 36.46], [5.13, 7.72, 35.7], [5.59, 4.44, 35.7], [6.73, 2.15, 34.94], [6.97, 6.45, 34.28], [3.75, 5.7, 34.28], [8.08, 4.12, 33.65], [5.16, 7.75, 32.98], [5.57, 4.37, 32.95], [1.24, 6.08, 32.37], [3.75, 5.76, 31.64], [6.93, 6.35, 31.57], [8.1, 4.13, 30.59], [5.59, 4.29, 30.25], [5.13, 7.8, 30.33], [6.71, 2.21, 29.31], [7.63, 11.64, 40.83], [0.39, 8.38, 40.83], [4.0, 10.01, 40.47], [6.46, 9.65, 39.75], [1.54, 10.37, 39.75], [2.63, 8.04, 39.11], [0.13, 8.45, 38.31], [7.87, 11.58, 38.31], [1.27, 6.08, 37.72], [6.51, 9.75, 37.06], [1.48, 10.29, 37.06], [2.63, 8.05, 36.46], [7.86, 11.66, 35.7], [0.13, 8.37, 35.7], [1.26, 6.08, 34.96], [1.52, 10.39, 34.29], [6.48, 9.64, 34.27], [2.62, 8.04, 33.67], [7.92, 11.73, 32.97], [0.1, 8.32, 32.92], [4.0, 10.02, 32.54], [6.48, 9.74, 31.52], [1.55, 10.32, 31.6], [2.59, 7.98, 30.73], [0.05, 8.25, 30.24], [7.9, 11.72, 30.18], [1.27, 6.12, 29.41]], "largest_force_eV_per_A": 0.069}, "notes_on_the_results": {"warnings": ["PbZrO₃'s bare levels, and so the dipole, are those of its partly filled plane, and may be far from a real surface's. So may the line-up, where the crystals hardly bond.", "The joined cell has rearranged, moving an atom of Pb in PbZrO₃ by 1.7 Å, and another search could end elsewhere.", "The crystals have begun to react or mix, and the values include that. These atoms have lost at least half of their shortest bonds to their own crystal, and are bonded to the other: 1 Pb of PbZrO₃ (from O to Si)."]}, "run_times": ["structure search with the learned potential PET-MAD and D3 (221 atoms): 978 s on 16 vCPUs (AMD EPYC).", "r²SCAN+rVV10 potentials and edges of a bulk crystal in our DFT code (40 atoms): 16 s on 16 vCPUs (Intel Xeon).", "HSE06 band edges of a bulk crystal in our DFT code (40 atoms): 50 s on 60 vCPUs (AMD EPYC).", "r²SCAN+rVV10 relaxation of a slab in our DFT code, 7 runs (81 to 221 atoms): 113 to 872 s each on 16 vCPUs (Intel Xeon).", "r²SCAN+rVV10 single point of a slab in our DFT code, 3 runs (221 atoms): 230 to 354 s each on 60 vCPUs (Intel Xeon).", "r²SCAN+rVV10 single point of a slab in our DFT code, 4 runs (81 to 140 atoms): 60 to 312 s each on 16 vCPUs (Intel Xeon)."]}